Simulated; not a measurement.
{"series": "The ideal strength of bixbyite-type crystals in tension along [1 1 1]", "what_changes": "the crystal", "about": "These values are gathered from the members' own records, and the series may have further members that aren't given here. A pair of members is compared in the methods that have both. The methods disagree on it if two put it in opposite orders, each by more than any stated margin, and it's otherwise too close to tell if one is within that margin. Signs are counted likewise. A percentage is null where the mean size is within the margin. Agreement between methods doesn't show that they're right.", "quantities": [{"quantity": "the peak stress, in GPa", "methods_and_checks": ["The ideal strength is the first peak of the true stress against the engineering strain, along a path that keeps the cell's periodicity and the symmetry that the load leaves. It is an upper bound for a crystal with no defects, and real ones usually fail far below it. Each functional followed its own path in VASP 6.6.1 (a patched build), but any value of HSE06's is an estimate from a single point. On the cases calculated so far, the main method missed its check against published measurements, most of them taken from abstracts or at second hand: the limit in tension should be at least the strength of the best whiskers, nanowires and sheets, and was 2.4 times that at the median of 31 axes. But it was over 10% below in 5, mostly fcc metals along [1 1 0], whose measurements are themselves doubtful. Over all, the order was right in 84% of the pairs whose measurements differ by over 30%."], "members": [{"member": "bixbyite-type Y2O3", "note": "In r²SCAN the path becomes unstable at very roughly 13.1% strain and 19.4 GPa, which is 96% of its highest stress, by a long elastic wave that runs along about (-0.5, 0.9, 0) in x, y and z and moves the atoms along (-0.4, -0.2, 0.9), or else by a phonon at Γ, which is imaginary in the same test. The tests place it only between 19.0 and 20.1 GPa. Beyond that the crystal would leave this path. It may fail there, or turn into a less symmetric form that carries more, which wasn't followed.", "r2SCAN": 20.3, "PBEsol": 19.5, "RPBE": 15.6, "HSE06": 19.3}, {"member": "bixbyite-type In2O3", "note": "r²SCAN gave no test of stability. Its run crashed, or ran out of time or memory.", "r2SCAN": 14.8, "PBEsol": 13.9, "RPBE": 9.89, "HSE06": 13.8}], "agreement": {"margin": 0.2, "all methods": {"on_each_member's_sign": {"agree": 2, "disagree": 0}, "on_each_pair's_order": {"agree": 1, "disagree": 0}}, "PBEsol against r2SCAN": {"on_each_member's_sign": {"agree": 2, "disagree": 0}, "on_each_pair's_order": {"agree": 1, "disagree": 0}, "mean_difference": -0.85, "mean_absolute_difference_as_percent_of_the_mean_size": 4.8, "mean_absolute_difference_in_changes_between_members_as_percent_of_their_mean_size": 1.8}, "RPBE against r2SCAN": {"on_each_member's_sign": {"agree": 2, "disagree": 0}, "on_each_pair's_order": {"agree": 1, "disagree": 0}, "mean_difference": -4.81, "mean_absolute_difference_as_percent_of_the_mean_size": 27.4, "mean_absolute_difference_in_changes_between_members_as_percent_of_their_mean_size": 3.8}, "HSE06 against r2SCAN": {"on_each_member's_sign": {"agree": 2, "disagree": 0}, "on_each_pair's_order": {"agree": 1, "disagree": 0}, "mean_difference": -1.0, "mean_absolute_difference_as_percent_of_the_mean_size": 5.7, "mean_absolute_difference_in_changes_between_members_as_percent_of_their_mean_size": 0.0}}}, {"quantity": "the strain at the peak, in per cent", "methods_and_checks": ["The ideal strength is the first peak of the true stress against the engineering strain, along a path that keeps the cell's periodicity and the symmetry that the load leaves. It is an upper bound for a crystal with no defects, and real ones usually fail far below it. Each functional followed its own path in VASP 6.6.1 (a patched build), but any value of HSE06's is an estimate from a single point. On the cases calculated so far, the main method missed its check against published measurements, most of them taken from abstracts or at second hand: the limit in tension should be at least the strength of the best whiskers, nanowires and sheets, and was 2.4 times that at the median of 31 axes. But it was over 10% below in 5, mostly fcc metals along [1 1 0], whose measurements are themselves doubtful. Over all, the order was right in 84% of the pairs whose measurements differ by over 30%."], "members": [{"member": "bixbyite-type Y2O3", "note": "In r²SCAN the path becomes unstable at very roughly 13.1% strain and 19.4 GPa, which is 96% of its highest stress, by a long elastic wave that runs along about (-0.5, 0.9, 0) in x, y and z and moves the atoms along (-0.4, -0.2, 0.9), or else by a phonon at Γ, which is imaginary in the same test. The tests place it only between 19.0 and 20.1 GPa. Beyond that the crystal would leave this path. It may fail there, or turn into a less symmetric form that carries more, which wasn't followed.", "r2SCAN": 15.0, "PBEsol": 13.8, "RPBE": 15.0}, {"member": "bixbyite-type In2O3", "note": "r²SCAN gave no test of stability. Its run crashed, or ran out of time or memory.", "r2SCAN": 13.3, "PBEsol": 12.5, "RPBE": 11.1}], "agreement": {"margin": 2.0, "all methods": {"on_each_member's_sign": {"agree": 2, "disagree": 0}, "on_each_pair's_order": {"agree": 0, "disagree": 0, "too_close_to_tell": 1}}, "PBEsol against r2SCAN": {"on_each_member's_sign": {"agree": 2, "disagree": 0}, "on_each_pair's_order": {"agree": 0, "disagree": 0, "too_close_to_tell": 1}, "mean_difference": -1.0, "mean_absolute_difference_as_percent_of_the_mean_size": 7.1, "mean_absolute_difference_in_changes_between_members_as_percent_of_their_mean_size": null}, "RPBE against r2SCAN": {"on_each_member's_sign": {"agree": 2, "disagree": 0}, "on_each_pair's_order": {"agree": 0, "disagree": 0, "too_close_to_tell": 1}, "mean_difference": -1.1, "mean_absolute_difference_as_percent_of_the_mean_size": 7.8, "mean_absolute_difference_in_changes_between_members_as_percent_of_their_mean_size": null}}}]}